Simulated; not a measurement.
{"step": "Hacac* → acac* + H*", "abbreviations": {"Hacac": "acetylacetone (enol), C5H8O2", "acac": "acetylacetonate, C5H7O2"}, "face": "CoSi₂(110)", "method": "r²SCAN+rVV10 single points in two plane-wave PAW programs, our DFT code and VASP 6.6.1 (at 600 eV, mostly on its GW or hard potentials, with real-space projectors and from a rough start in RPBE), on a saddle and the minima on its two sides, as rev-vdW-DF2 made them from a learned potential's path. They share the slab of 90 atoms, the k-mesh and the smearing. Both values are without spin, so that they can be compared. rev-vdW-DF2 found no moment at the saddle, though r²SCAN may have a lower, magnetic state. The minima needn't be the lowest states of the reactants and products, and a star marks what is adsorbed. This tests the programs, and says nothing of the functional's own error.", "bonded": {"before": "C to 1 Co (×2); O to 1 Si (×2); C to 1 Si", "top": "C to 1 Co (×2); O to 1 Si (×2); C to 1 Si", "after": "C to 1 Co (×2); O to 1 Si (×2); C to 1 Si; H to 1 Co and 1 Si"}, "top_above_the_minimum_before_it_eV": {"our DFT code": 0.446, "VASP": 0.443, "difference": "0.003 eV, 0.7% of their mean size"}, "top_above_the_minimum_after_it_eV": {"our DFT code": 1.023, "VASP": 1.02, "difference": "0.003 eV, 0.3% of their mean size"}, "run_times": ["r²SCAN+rVV10 single point on a slab in our DFT code, with a search for lower electronic states, 3 runs (105 atoms): 135 to 573 s each on 16 vCPUs (AMD EPYC, Intel Xeon)."]}